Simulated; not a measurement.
{"series": "Pairs of a vacancy of In with a defect on a site of O in crystalline InGaZnO4 with Ga and Zn ordered, at the charge 0", "what_changes": "the partner", "about": "These values are gathered from the members' own records, and the series may have further members that aren't given here. A pair of members is compared in the methods that have both. The methods disagree on it if two put it in opposite orders, each by more than any stated margin, and it's otherwise too close to tell if one is within that margin. Signs are counted likewise. A percentage is null where the mean size is within the margin. Agreement between methods doesn't show that they're right.", "quantities": [{"quantity": "the relaxation volume, in Å³", "methods_and_checks": ["Plane-wave PAW DFT, from supercells' stresses, with each method on its own lattice. Against measurements, and as a share of their mean size, HSE06 missed the volumes of 12 dopants in Si, Ge, GaAs and diamond by 20% on average, the pressure shifts of 16 levels in Si, Ge, GaAs and InP by 19%, and the traceless dipoles of 6 defects in Si and diamond by 26%, with every clear sign right. Most of those levels' shifts are largely the band's own. No other host was checked, and so no oxide or nitride."], "members": [{"member": "N on a site of O", "HSE06": 9.0, "DD-r²SCAN": 7.1, "r²SCAN": 5.8}, {"member": "a vacancy of O", "HSE06": 4.6, "DD-r²SCAN": 3.8, "HSEsol": 3.5}], "agreement": {"margin": 0.7, "all methods": {"on_each_member's_sign": {"agree": 2, "disagree": 0}, "on_each_pair's_order": {"agree": 1, "disagree": 0}}, "DD-r²SCAN against HSE06": {"on_each_member's_sign": {"agree": 2, "disagree": 0}, "on_each_pair's_order": {"agree": 1, "disagree": 0}, "mean_difference": -1.35, "mean_absolute_difference_as_percent_of_the_mean_size": 19.9, "mean_absolute_difference_in_changes_between_members_as_percent_of_their_mean_size": 25.0}}}]}